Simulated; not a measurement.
{"material": "Pnma Sb₂Se₃(100) on Fm-3m LaP(100)", "family": "junctions of semiconductors and insulators", "design": {"substrate": "LaP", "film": "Sb2Se3", "fit": 1}, "method": "One abrupt interface between two stoichiometric slabs in vacuum, at 0 K, with the film strained to the substrate. Indices are on the axes of each space group's standard setting. Each crystal was relaxed beforehand in r²SCAN+rVV10 in VASP. The learned potential PET-MAD ranked its faces and endings, and with D3 chose the arrangement, and but for magnetic metals and some other magnets set the film's thinning and inner displacements and each slab's far face, which DFT holds as they are. r²SCAN+rVV10 in our DFT code (PAW, 480 eV, dipole correction) relaxed up to 6 Å on each side of the interface, and the same atoms of each slab alone, for up to three pairs of endings. The values are those of the pair with the highest work of separation less the cost of its two cuts, which is the potential's less what the bare slabs gain in DFT. Band edges are those of the unstrained bulk crystals in HSE06, plus any spin–orbit shift from r²SCAN in VASP, lined up by the atoms' potentials in each slab's middle, and followed to the interface along any field there.", "check_against_measurements": {"summary": "The valence offsets were compared with published measurements on 103 pairs, whatever face was measured, and the conduction offsets on 40, many of them derived from measured gaps. They were 0.91 and 0.93 eV off (root mean square). Half of the valence offsets were within 0.38 eV, but 19 missed by over 1 eV, and the worst by 3.9 eV. Sorted afterwards, those with a face that is said to be made neutral by a partly filled plane, or with a warning of a field, did no better than predicting no change, and those with a gap of over 6 eV were about 1.2 eV off. The work and the dipole are unchecked. About a fifth of the library was added after this comparison: most of its magnets, ordered alloys and semimetals, every crystal of over 24 atoms, and those with Pr, Nd or a noble gas.", "properties": {"valence offset": {"bar": "missed, with a mean error in a change of 0.92 eV, against a bar of 0.35 and 1.76 for predicting no change", "least_change_taken_as_resolved": "0.95 eV"}, "conduction offset": {"bar": "missed, with a mean error in a change of 0.70 eV, against a bar of 0.35 and 1.42 for predicting no change", "least_change_taken_as_resolved": "0.95 eV"}}}, "known_limit": "Our DFT code often warns that a k-mesh, which is shifted off Γ, lacks the crystal's symmetry. For 107 bulk crystals with that warning, the HSE06 gaps were within 0.1 eV of VASP's. Its effect on the slabs is untested.", "warnings": ["Nothing tests how far the two crystals would react in time, or whether this interface could be grown. Other faces, endings or oxygen contents can give very different values."], "caution": "Some of these results are doubtful; see the notes after them.", "substrate": {"formula": "LaP", "space_group": "Fm-3m", "lattice_lengths_A": [6.05, 6.05, 6.05], "face": "(100)", "cells_in_the_ending": 1, "outer_planes_before_relaxing": "LaP, LaP at 3.0 Å", "on_the_relaxed_bare_face": "each element's outermost atom lies at a depth of 0.0 Å for P and 0.0 Å for La", "hse06_gap_eV": 0.07, "r2scan_rvv10_gap_without_spin_orbit_coupling_eV": 0.05, "spin_orbit_coupling_included": true, "bare_ionisation_energy_eV": 3.99, "bare_electron_affinity_eV": 3.92}, "film": {"formula": "Sb2Se3", "space_group": "Pnma", "lattice_lengths_A": [11.993, 3.991, 11.636], "face": "(100)", "cells_in_the_ending": 1, "outer_planes_before_relaxing": "Se, SbSe at 0.9 Å, SbSe at 2.0 Å, SbSe at 3.0 Å", "on_the_relaxed_bare_face": "each element's outermost atom lies at a depth of 0.0 Å for Se and 0.8 Å for Sb", "note": "The lattice lengths are the unstrained crystal's, and the bare levels the strained film's.", "hse06_gap_eV": 1.34, "r2scan_rvv10_gap_without_spin_orbit_coupling_eV": 1.12, "spin_orbit_coupling_included": true, "bare_ionisation_energy_eV": 5.51, "bare_electron_affinity_eV": 4.17}, "fit": "3 cells of Sb₂Se₃(100) on 8 of LaP(100), with [010] along [001], in 146.4 Å² and 248 atoms; the film is strained by +4.0% and +1.0% in the plane and −1.9% along its normal", "values": {"valence_offset_eV": -1.06, "conduction_offset_eV": 0.21, "work_of_separation_J_per_m2": 0.45, "shortest_distance_across_A": 3.02, "interface_dipole_eV": 0.46, "alignment": "straddling (type I), with the lower conduction edge in LaP and the higher valence edge in LaP"}, "standard_errors": {}, "definitions": {"valence_offset_eV": "The film's valence edge less the substrate's.", "conduction_offset_eV": "The film's conduction edge less the substrate's.", "work_of_separation_J_per_m2": "The energy to part the interface into two relaxed slabs, with the film still strained.", "shortest_distance_across_A": "The shortest distance between an atom of the substrate and one of the film.", "interface_dipole_eV": "How far joining raises the film's levels against the substrate's, from where a common vacuum level puts them."}, "search": ["the learned potential PET-MAD, with D3's dispersion, relaxed 32 placings, and has a work of separation of 0.53 J/m² for this one", "LaP ends, before relaxing and in one cell of its face, in LaP, LaP at 3.0 Å", "Sb₂Se₃ ends, before relaxing and in one cell of its face, in Se, SbSe at 0.9 Å, SbSe at 2.0 Å, SbSe at 3.0 Å"], "other_endings": [], "bonding": "shortest distance across 3.02 Å (Se–La, the film's atom first); contacts within 1.17 times their covalent radii and 0.7 Å of both atoms' shortest: Se–La 5.5 per nm² at 3.02–3.60 Å, Sb–La 0.7 per nm² at 3.44 Å", "structure": {"cell_A": [[8.556, 8.556, 0.0], [-8.556, 8.556, 0.0], [0.0, 0.0, 60.48]], "symbols": "La P La P La P La P La P La P La P La P La P La P La P La P La P La P La P La P La P La P La P La P La P La P La P La P La P La P La P La P La P La P La P La P La P La P La P La P La P La P La P La P La P La P La P La P La P La P La P La P La P La P La P La P La P La P La P La P La P La P La P La P La P La P La P La P Se Sb Se Se Sb Sb Se Se Sb Se Se Sb Se Se Sb Sb Se Se Sb Se Se Sb Se Se Sb Sb Se Se Sb Se Se Sb Se Se Sb Sb Se Se Sb Se Se Sb Se Se Sb Sb Se Se Sb Se Se Sb Se Se Sb Sb Se Se Sb Se Se Sb Se Se Sb Sb Se Se Sb Se Se Sb Se Se Sb Sb Se Se Sb Se Se Sb Se Se Sb Sb Se Se Sb Se Se Sb Se Se Sb Sb Se Se Sb Se Se Sb Se Se Sb Sb Se Se Sb Se Se Sb Se Se Sb Sb Se Se Sb Se", "substrate_atoms": 128, "positions_from_the_learned_potential_A": [[-2.14, 6.43, 7.28], [-4.28, 4.29, 7.23], [-4.28, 4.29, 10.22], [-2.14, 6.42, 10.19], [-2.14, 6.42, 13.2], [-4.28, 4.28, 13.2], [-4.28, 4.28, 16.23], [-2.14, 6.42, 16.23], [-2.14, 6.42, 19.25], [-4.28, 4.28, 19.25], [-4.28, 4.28, 22.28], [-2.14, 6.42, 22.28], [-2.13, 6.41, 25.26], [4.27, 12.83, 25.28], [4.26, 12.79, 28.33], [-2.12, 6.37, 28.09], [-2.14, 10.71, 7.28], [-4.28, 8.56, 7.23], [-4.28, 8.56, 10.22], [-2.14, 10.7, 10.19], [-2.14, 10.69, 13.2], [-4.28, 8.56, 13.2], [-4.28, 8.56, 16.23], [-2.14, 10.69, 16.23], [-2.14, 10.69, 19.25], [-4.28, 8.56, 19.25], [-4.28, 8.56, 22.28], [-2.14, 10.69, 22.28], [-2.14, 10.67, 25.25], [-4.28, 8.55, 25.29], [-4.21, 8.47, 28.31], [-2.17, 10.78, 28.1], [2.14, 2.15, 7.28], [-0.0, 0.01, 7.23], [0.0, 0.01, 10.22], [2.13, 2.14, 10.19], [2.14, 2.14, 13.2], [0.0, 0.0, 13.2], [0.0, 0.0, 16.23], [2.14, 2.14, 16.23], [2.14, 2.14, 19.25], [0.0, 0.0, 19.25], [0.0, 0.0, 22.28], [2.14, 2.14, 22.28], [-6.41, 10.68, 25.32], [8.55, 8.56, 25.3], [0.0, 17.1, 28.27], [-6.4, 10.66, 28.32], [2.14, 6.43, 7.28], [-0.0, 4.29, 7.23], [0.0, 4.29, 10.22], [2.13, 6.42, 10.19], [2.14, 6.42, 13.2], [0.0, 4.28, 13.2], [0.0, 4.28, 16.23], [2.14, 6.42, 16.23], [2.14, 6.42, 19.25], [0.0, 4.28, 19.25], [0.0, 4.28, 22.28], [2.14, 6.42, 22.28], [2.12, 6.41, 25.3], [0.01, 4.26, 25.32], [-0.02, 4.29, 28.33], [2.14, 6.37, 28.25], [2.14, 10.71, 7.28], [-0.0, 8.56, 7.23], [0.0, 8.56, 10.22], [2.13, 10.7, 10.19], [2.14, 10.69, 13.2], [0.0, 8.56, 13.2], [0.0, 8.56, 16.23], [2.14, 10.69, 16.23], [2.14, 10.69, 19.25], [0.0, 8.56, 19.25], [0.0, 8.56, 22.28], [2.14, 10.69, 22.28], [2.15, 10.68, 25.24], [-0.01, 8.55, 25.28], [0.03, 8.56, 28.33], [2.21, 10.6, 28.06], [-6.41, 6.43, 7.28], [-0.0, 12.84, 7.23], [0.0, 12.84, 10.22], [2.13, 14.98, 10.19], [-6.42, 6.42, 13.2], [0.0, 12.83, 13.2], [0.0, 12.83, 16.23], [-6.42, 6.42, 16.23], [-6.42, 6.42, 19.25], [0.0, 12.83, 19.25], [0.0, 12.83, 22.28], [-6.42, 6.42, 22.28], [-6.4, 6.41, 25.25], [-0.0, 12.83, 25.21], [-0.01, 12.84, 28.13], [2.04, 14.99, 28.1], [6.42, 6.43, 7.28], [4.28, 4.29, 7.23], [4.28, 4.29, 10.22], [6.41, 6.42, 10.19], [6.42, 6.42, 13.2], [4.28, 4.28, 13.2], [4.28, 4.28, 16.23], [6.42, 6.42, 16.23], [6.42, 6.42, 19.25], [4.28, 4.28, 19.25], [4.28, 4.28, 22.28], [6.42, 6.42, 22.28], [-2.14, 14.97, 25.29], [4.27, 4.28, 25.3], [-4.28, 12.82, 28.27], [-2.14, 14.96, 28.28], [-2.14, 2.15, 7.28], [4.28, 8.56, 7.23], [4.28, 8.56, 10.22], [6.41, 10.7, 10.19], [-2.14, 2.14, 13.2], [4.28, 8.56, 13.2], [4.28, 8.56, 16.23], [-2.14, 2.14, 16.23], [-2.14, 2.14, 19.25], [4.28, 8.56, 19.25], [4.28, 8.56, 22.28], [-2.14, 2.14, 22.28], [-2.14, 2.15, 25.3], [4.29, 8.53, 25.3], [4.28, 8.55, 28.28], [-2.11, 2.12, 28.25], [0.93, 3.43, 53.25], [-1.74, 3.23, 52.44], [-6.86, 8.37, 52.49], [-1.77, 6.12, 51.4], [-6.32, 10.67, 51.29], [-4.84, 6.34, 50.36], [-1.08, 2.58, 50.05], [-4.44, 8.8, 49.31], [-1.02, 5.34, 49.06], [-3.73, 5.23, 48.26], [1.98, 2.37, 47.33], [-6.72, 8.22, 46.56], [-1.59, 3.09, 46.35], [-3.91, 8.26, 45.53], [0.81, 3.54, 45.25], [-3.61, 5.13, 44.46], [-7.44, 8.95, 44.18], [-1.2, 5.57, 43.36], [-4.65, 8.99, 43.16], [-4.77, 6.3, 42.38], [0.93, 3.44, 41.44], [-1.8, 3.29, 40.68], [-6.91, 8.43, 40.47], [-1.74, 6.11, 39.64], [2.1, 2.27, 39.36], [-4.89, 6.39, 38.58], [-1.06, 2.56, 38.3], [-4.45, 8.8, 37.48], [-1.01, 5.38, 37.27], [-3.73, 5.23, 36.5], [1.95, 2.31, 35.61], [-6.74, 8.05, 34.87], [-1.59, 2.97, 34.56], [-4.0, 8.26, 33.82], [0.84, 3.43, 33.52], [-3.42, 4.84, 32.69], [-7.47, 8.94, 32.41], [-1.05, 5.32, 31.55], [-4.89, 9.13, 31.56], [-4.76, 6.14, 30.79], [6.63, 9.13, 53.25], [3.96, 8.94, 52.44], [-1.16, 14.07, 52.49], [3.94, 11.83, 51.4], [-0.61, 16.37, 51.29], [0.86, 12.05, 50.36], [4.63, 8.28, 50.05], [1.26, 14.51, 49.31], [4.69, 11.04, 49.06], [1.97, 10.93, 48.26], [7.68, 8.08, 47.33], [-1.01, 13.92, 46.56], [4.11, 8.79, 46.35], [1.79, 13.96, 45.53], [6.51, 9.24, 45.25], [2.1, 10.83, 44.46], [-1.74, 14.66, 44.18], [4.51, 11.27, 43.36], [1.06, 14.69, 43.16], [0.93, 12.0, 42.38], [6.63, 9.15, 41.44], [3.9, 8.99, 40.68], [-1.2, 14.14, 40.47], [3.96, 11.82, 39.64], [7.81, 7.97, 39.36], [0.81, 12.09, 38.58], [4.64, 8.27, 38.3], [1.26, 14.51, 37.48], [4.7, 11.08, 37.27], [1.97, 10.93, 36.5], [7.63, 8.01, 35.55], [-1.01, 13.75, 34.77], [4.12, 8.72, 34.45], [1.75, 13.97, 33.85], [6.61, 9.13, 33.44], [2.4, 10.42, 32.84], [-1.75, 14.56, 32.4], [4.53, 11.1, 31.39], [1.07, 14.6, 31.4], [0.88, 11.94, 30.91], [3.78, 6.28, 53.25], [1.11, 6.09, 52.44], [-4.01, 11.22, 52.49], [1.09, 8.97, 51.4], [-3.46, 13.52, 51.29], [-1.99, 9.19, 50.36], [1.77, 5.43, 50.05], [-1.59, 11.65, 49.31], [1.84, 8.19, 49.06], [-0.88, 8.08, 48.26], [4.83, 5.22, 47.33], [-3.87, 11.07, 46.56], [1.26, 5.94, 46.35], [-1.06, 11.11, 45.53], [3.66, 6.39, 45.25], [-0.76, 7.98, 44.46], [-4.59, 11.81, 44.18], [1.65, 8.42, 43.36], [-1.8, 11.84, 43.16], [-1.92, 9.15, 42.38], [3.78, 6.29, 41.44], [1.05, 6.14, 40.68], [-4.06, 11.28, 40.47], [1.11, 8.97, 39.64], [4.96, 5.12, 39.36], [-2.04, 9.24, 38.58], [1.79, 5.42, 38.3], [-1.59, 11.66, 37.48], [1.85, 8.23, 37.27], [-0.88, 8.08, 36.5], [4.81, 5.17, 35.55], [-3.87, 10.93, 34.88], [1.3, 5.87, 34.55], [-1.16, 11.06, 33.85], [3.7, 6.21, 33.44], [-0.57, 7.68, 32.69], [-4.67, 11.72, 32.42], [1.73, 8.29, 31.38], [-1.78, 11.73, 31.4], [-1.88, 9.01, 30.78]], "relaxed_positions_A": [[-2.14, 6.43, 7.28], [-4.28, 4.29, 7.23], [-4.28, 4.29, 10.22], [-2.14, 6.42, 10.19], [-2.14, 6.42, 13.2], [-4.28, 4.28, 13.2], [-4.28, 4.28, 16.23], [-2.14, 6.42, 16.23], [-2.14, 6.42, 19.25], [-4.28, 4.28, 19.25], [-4.28, 4.28, 22.28], [-2.14, 6.42, 22.28], [-2.13, 6.4, 25.29], [4.27, 12.84, 25.3], [4.27, 12.78, 28.35], [-2.1, 6.38, 28.15], [-2.14, 10.71, 7.28], [-4.28, 8.56, 7.23], [-4.28, 8.56, 10.22], [-2.14, 10.7, 10.19], [-2.14, 10.69, 13.2], [-4.28, 8.56, 13.2], [-4.28, 8.56, 16.23], [-2.14, 10.69, 16.23], [-2.14, 10.69, 19.25], [-4.28, 8.56, 19.25], [-4.28, 8.56, 22.28], [-2.14, 10.69, 22.28], [-2.14, 10.67, 25.28], [-4.28, 8.56, 25.33], [-4.21, 8.48, 28.32], [-2.16, 10.79, 28.2], [2.14, 2.15, 7.28], [-0.0, 0.01, 7.23], [0.0, 0.01, 10.22], [2.13, 2.14, 10.19], [2.14, 2.14, 13.2], [0.0, 0.0, 13.2], [0.0, 0.0, 16.23], [2.14, 2.14, 16.23], [2.14, 2.14, 19.25], [0.0, 0.0, 19.25], [0.0, 0.0, 22.28], [2.14, 2.14, 22.28], [-6.41, 10.69, 25.35], [8.55, 8.56, 25.34], [-0.02, 17.12, 28.3], [-6.38, 10.66, 28.41], [2.14, 6.43, 7.28], [-0.0, 4.29, 7.23], [0.0, 4.29, 10.22], [2.13, 6.42, 10.19], [2.14, 6.42, 13.2], [0.0, 4.28, 13.2], [0.0, 4.28, 16.23], [2.14, 6.42, 16.23], [2.14, 6.42, 19.25], [0.0, 4.28, 19.25], [0.0, 4.28, 22.28], [2.14, 6.42, 22.28], [2.12, 6.42, 25.32], [0.02, 4.26, 25.34], [-0.02, 4.3, 28.35], [2.14, 6.39, 28.31], [2.14, 10.71, 7.28], [-0.0, 8.56, 7.23], [0.0, 8.56, 10.22], [2.13, 10.7, 10.19], [2.14, 10.69, 13.2], [0.0, 8.56, 13.2], [0.0, 8.56, 16.23], [2.14, 10.69, 16.23], [2.14, 10.69, 19.25], [0.0, 8.56, 19.25], [0.0, 8.56, 22.28], [2.14, 10.69, 22.28], [2.15, 10.69, 25.26], [-0.01, 8.56, 25.3], [0.04, 8.56, 28.35], [2.22, 10.61, 28.11], [-6.41, 6.43, 7.28], [-0.0, 12.84, 7.23], [0.0, 12.84, 10.22], [2.13, 14.98, 10.19], [-6.42, 6.42, 13.2], [0.0, 12.83, 13.2], [0.0, 12.83, 16.23], [-6.42, 6.42, 16.23], [-6.42, 6.42, 19.25], [0.0, 12.83, 19.25], [0.0, 12.83, 22.28], [-6.42, 6.42, 22.28], [-6.4, 6.42, 25.28], [-0.0, 12.83, 25.23], [-0.02, 12.84, 28.11], [2.04, 14.99, 28.21], [6.42, 6.43, 7.28], [4.28, 4.29, 7.23], [4.28, 4.29, 10.22], [6.41, 6.42, 10.19], [6.42, 6.42, 13.2], [4.28, 4.28, 13.2], [4.28, 4.28, 16.23], [6.42, 6.42, 16.23], [6.42, 6.42, 19.25], [4.28, 4.28, 19.25], [4.28, 4.28, 22.28], [6.42, 6.42, 22.28], [-2.15, 14.98, 25.3], [4.27, 4.28, 25.34], [-4.29, 12.85, 28.3], [-2.13, 14.96, 28.32], [-2.14, 2.15, 7.28], [4.28, 8.56, 7.23], [4.28, 8.56, 10.22], [6.41, 10.7, 10.19], [-2.14, 2.14, 13.2], [4.28, 8.56, 13.2], [4.28, 8.56, 16.23], [-2.14, 2.14, 16.23], [-2.14, 2.14, 19.25], [4.28, 8.56, 19.25], [4.28, 8.56, 22.28], [-2.14, 2.14, 22.28], [-2.14, 2.15, 25.32], [4.29, 8.54, 25.32], [4.28, 8.55, 28.28], [-2.11, 2.13, 28.3], [0.92, 3.4, 53.27], [-1.75, 3.2, 52.45], [-6.88, 8.33, 52.51], [-1.78, 6.09, 51.41], [-6.33, 10.64, 51.3], [-4.85, 6.31, 50.38], [-1.09, 2.54, 50.07], [-4.45, 8.77, 49.33], [-1.03, 5.31, 49.08], [-3.74, 5.19, 48.27], [1.96, 2.34, 47.35], [-6.73, 8.18, 46.57], [-1.6, 3.06, 46.36], [-3.92, 8.23, 45.55], [0.8, 3.5, 45.27], [-3.62, 5.1, 44.47], [-7.45, 8.92, 44.2], [-1.21, 5.54, 43.38], [-4.66, 8.95, 43.18], [-4.78, 6.26, 42.39], [0.92, 3.41, 41.46], [-1.81, 3.26, 40.69], [-6.92, 8.4, 40.49], [-1.76, 6.08, 39.66], [2.09, 2.24, 39.38], [-4.9, 6.36, 38.6], [-1.07, 2.53, 38.32], [-4.46, 8.77, 37.5], [-1.02, 5.34, 37.29], [-3.74, 5.19, 36.51], [1.93, 2.32, 35.63], [-6.74, 8.07, 34.86], [-1.63, 2.98, 34.59], [-4.02, 8.28, 33.82], [0.78, 3.49, 33.55], [-3.46, 4.83, 32.78], [-7.49, 8.93, 32.43], [-1.1, 5.36, 31.63], [-4.96, 9.22, 31.59], [-4.71, 6.16, 30.78], [6.62, 9.1, 53.27], [3.95, 8.9, 52.45], [-1.17, 14.04, 52.51], [3.93, 11.79, 51.41], [-0.62, 16.34, 51.3], [0.85, 12.01, 50.38], [4.62, 8.25, 50.07], [1.25, 14.47, 49.33], [4.68, 11.01, 49.08], [1.96, 10.9, 48.27], [7.67, 8.04, 47.35], [-1.02, 13.89, 46.57], [4.1, 8.76, 46.36], [1.78, 13.93, 45.55], [6.5, 9.21, 45.27], [2.09, 10.8, 44.47], [-1.75, 14.62, 44.2], [4.49, 11.24, 43.38], [1.04, 14.66, 43.18], [0.92, 11.97, 42.39], [6.62, 9.11, 41.46], [3.89, 8.96, 40.69], [-1.22, 14.1, 40.49], [3.95, 11.78, 39.66], [7.8, 7.94, 39.38], [0.8, 12.06, 38.6], [4.63, 8.23, 38.32], [1.25, 14.47, 37.5], [4.69, 11.05, 37.29], [1.96, 10.9, 36.51], [7.64, 8.01, 35.59], [-0.96, 13.74, 34.72], [4.09, 8.73, 34.47], [1.77, 13.95, 33.85], [6.58, 9.07, 33.48], [2.35, 10.47, 32.78], [-1.8, 14.62, 32.43], [4.53, 11.14, 31.37], [1.2, 14.58, 31.29], [0.92, 11.9, 30.82], [3.77, 6.25, 53.27], [1.1, 6.05, 52.45], [-4.02, 11.18, 52.51], [1.07, 8.94, 51.41], [-3.47, 13.49, 51.3], [-2.0, 9.16, 50.38], [1.76, 5.4, 50.07], [-1.6, 11.62, 49.33], [1.82, 8.16, 49.08], [-0.89, 8.05, 48.27], [4.82, 5.19, 47.35], [-3.88, 11.03, 46.57], [1.25, 5.91, 46.36], [-1.07, 11.08, 45.55], [3.65, 6.36, 45.27], [-0.77, 7.95, 44.47], [-4.6, 11.77, 44.2], [1.64, 8.39, 43.38], [-1.81, 11.81, 43.18], [-1.93, 9.12, 42.39], [3.77, 6.26, 41.46], [1.04, 6.11, 40.69], [-4.07, 11.25, 40.49], [1.1, 8.93, 39.66], [4.94, 5.09, 39.38], [-2.05, 9.21, 38.6], [1.78, 5.38, 38.32], [-1.61, 11.62, 37.5], [1.83, 8.19, 37.29], [-0.89, 8.05, 36.51], [4.8, 5.17, 35.58], [-3.87, 10.97, 34.87], [1.29, 5.9, 34.58], [-1.14, 11.05, 33.85], [3.75, 6.24, 33.46], [-0.57, 7.72, 32.78], [-4.67, 11.75, 32.43], [1.68, 8.29, 31.36], [-1.76, 11.63, 31.31], [-1.89, 8.98, 30.78]], "largest_force_eV_per_A": 0.055}, "notes_on_the_results": {"warnings": ["r²SCAN all but closes LaP's gap, so its edges are less sure."]}, "run_times": ["structure search with the learned potential PET-MAD and D3 (248 atoms): 396 s on 16 vCPUs (AMD EPYC).", "r²SCAN+rVV10 potentials and edges of a bulk crystal in our DFT code, 2 runs (2 to 20 atoms): 5 to 27 s each on 16 vCPUs (AMD EPYC).", "HSE06 band edges of a bulk crystal in our DFT code, 2 runs (2 to 20 atoms): 6 to 43 s each on 16 vCPUs (AMD EPYC).", "r²SCAN+rVV10 relaxation of a slab in our DFT code (248 atoms): 924 s on 60 vCPUs (Intel Xeon).", "r²SCAN+rVV10 single point of a slab in our DFT code (248 atoms): 371 s on 60 vCPUs (AMD EPYC).", "r²SCAN+rVV10 relaxation of a slab in our DFT code, 2 runs (120 to 128 atoms): 116 to 118 s each on 16 vCPUs (AMD EPYC).", "r²SCAN+rVV10 single point of a slab in our DFT code, 2 runs (120 to 128 atoms): 59 to 75 s each on 16 vCPUs (AMD EPYC).", "r²SCAN+rVV10 relaxation of a slab in our DFT code, with no result as it stopped with an error, 2 runs: 555 to 590 s each on 16 vCPUs (AMD EPYC).", "r²SCAN+rVV10 single point of a slab in our DFT code, with no result as it stopped with an error, 2 runs: 581 to 623 s each on 16 vCPUs (AMD EPYC)."]}